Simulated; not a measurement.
{"series": "Paramagnetic pairs with an interstitial H in hexagonal La₂O₃, at the charge +1", "what_changes": "its partner (a small v is a vacancy)", "about": "These values are gathered from the members' own records, and the series may have further members that aren't given here. A pair of members is compared in the methods that have both. The methods disagree on it if two put it in opposite orders, each by more than any stated margin, and it's otherwise too close to tell if one is within that margin. Signs are counted likewise. A percentage is null where the mean size is within the margin. Agreement between methods doesn't show that they're right.", "quantities": [{"quantity": "the principal hyperfine coupling of ¹³⁹La, for the shell and along the axis where it's largest in HSE06, in MHz", "methods_and_checks": ["These are calculated by DFT in VASP, in HSE06, a dielectric-dependent PBE0, r²SCAN and PBEsol, all at HSE06's static structure, with no spin–orbit coupling. Even in the hybrids, a small isotropic part can be off by tens of per cent or more for that reason, as each record's tests on radicals show. Each cell has one k-point. For the same spin density a coupling goes as 1/S. Against measured couplings, HSE06's median error in size was 7% for nuclei other than transition-metal guests' own, which passed our check, and 39% for those, which missed it: d³ and d⁵ ions were too small, and the d⁷ and d⁸ ions of Co, Ni and Cu too large."], "members": [{"member": "Ge_La, S = 1/2", "note": "never the lowest charge", "HSE06": 18.4, "DD-PBE0": 18.9, "r²SCAN": 19.2, "PBEsol": 24.4}, {"member": "Hf_La, S = 1/2", "note": "never the lowest charge", "HSE06": 67.1, "DD-PBE0": 67.7, "r²SCAN": 64.4, "PBEsol": 73.5}, {"member": "N_O, S = 1/2", "note": "on site 1 of O's 2 kinds (6 La at a mean 2.73 Å in the crystal); never the lowest charge. In PBEsol its spin has another shape than in HSE06, and is probably another state's.", "HSE06": 54.0, "DD-PBE0": 52.7, "r²SCAN": 60.8, "PBEsol": -4.86}, {"member": "Si_La, S = 1/2", "note": "never the lowest charge; its spin is spread widely", "HSE06": 93.8}, {"member": "Zr_La, S = 1/2", "note": "a small coupling of Zr is rough; the PAW file's error in its metal's a is large; never the lowest charge", "HSE06": 60.9, "DD-PBE0": 61.4, "r²SCAN": 63.6, "PBEsol": 70.4}]}, {"quantity": "the principal hyperfine coupling of ¹⁷O, for the shell and along the axis where it's largest in HSE06, in MHz", "methods_and_checks": ["These are calculated by DFT in VASP, in HSE06, a dielectric-dependent PBE0, r²SCAN and PBEsol, all at HSE06's static structure, with no spin–orbit coupling. Even in the hybrids, a small isotropic part can be off by tens of per cent or more for that reason, as each record's tests on radicals show. Each cell has one k-point. For the same spin density a coupling goes as 1/S. Against measured couplings, HSE06's median error in size was 7% for nuclei other than transition-metal guests' own, which passed our check, and 39% for those, which missed it: d³ and d⁵ ions were too small, and the d⁷ and d⁸ ions of Co, Ni and Cu too large."], "members": [{"member": "Ge_La, S = 1/2", "note": "never the lowest charge", "HSE06": -151.0, "DD-PBE0": -150.0, "r²SCAN": -153.0, "PBEsol": -135.0}, {"member": "Hf_La, S = 1/2", "note": "never the lowest charge", "HSE06": -157.0, "DD-PBE0": -157.0, "r²SCAN": -155.0, "PBEsol": -141.0}, {"member": "N_O, S = 1/2", "note": "on site 1 of O's 2 kinds (6 La at a mean 2.73 Å in the crystal); never the lowest charge. In PBEsol its spin has another shape than in HSE06, and is probably another state's.", "HSE06": -14.6, "DD-PBE0": -14.7, "r²SCAN": -18.2, "PBEsol": -4.29}, {"member": "Si_La, S = 1/2", "note": "never the lowest charge; its spin is spread widely", "HSE06": -11.0}, {"member": "Zr_La, S = 1/2", "note": "a small coupling of Zr is rough; the PAW file's error in its metal's a is large; never the lowest charge", "HSE06": -148.0, "DD-PBE0": -148.0, "r²SCAN": -149.0, "PBEsol": -136.0}]}]}